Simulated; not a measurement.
{"material": "Fddd BaAu₂P₄(111) on Pnma Sb₂S₃(100)", "family": "junctions of semiconductors and insulators", "design": {"substrate": "Sb2S3", "film": "BaAu2P4", "fit": 1}, "method": "One abrupt interface between two stoichiometric slabs in vacuum, at 0 K, with the film strained to the substrate. Indices are on the axes of each space group's standard setting. Each crystal was relaxed beforehand in r²SCAN+rVV10 in VASP. The learned potential PET-MAD ranked its faces and endings, and with D3 chose the arrangement, and but for magnetic metals and some other magnets set the film's thinning and inner displacements and each slab's far face, which DFT holds as they are. r²SCAN+rVV10 in our DFT code (PAW, 480 eV, dipole correction) relaxed up to 6 Å on each side of the interface, and the same atoms of each slab alone, for up to three pairs of endings. The values are those of the pair with the highest work of separation less the cost of its two cuts, which is the potential's less what the bare slabs gain in DFT. That pair's bare film is then compared, by its shape, with a table, made once beforehand, of the substrates that this library's calculations relaxed for the same cut of its face. Here the most like of them lies clearly above the lowest in a cell that tiles this one, of those with no more paired anions. So the film is also started from that lowest slab, strained to fit, and relaxed and run in the same way as the search's. It ends 0.36 J/m² lower, so the work of separation, the film's bare levels and the dipole are that film's. The field that carries the film's band edges to the interface in the joined cell is still fitted with the search's own film. Band edges are those of the unstrained bulk crystals in HSE06, plus any spin–orbit shift, lined up by the atoms' potentials in each slab's middle, and followed to the interface along any field there. The spin–orbit shifts of Sb₂S₃ and BaAu₂P₄ are from r²SCAN in VASP. A bare slab's levels follow its field only until a band edge reaches the Fermi level, but the dipole follows it all the way, as the joined cell's levels do.", "check_against_measurements": {"summary": "The valence offsets were compared with published measurements on 103 pairs, whatever face was measured, and the conduction offsets on 40, many of them derived from measured gaps. They were 0.91 and 0.93 eV off (root mean square). Half of the valence offsets were within 0.38 eV, but 19 missed by over 1 eV, and the worst by 3.9 eV. Sorted afterwards, those with a face that is said to be made neutral by a partly filled plane, or with a warning of a field, did no better than predicting no change, and those with a gap of over 6 eV were about 1.2 eV off. The work and the dipole are unchecked. About a fifth of the library was added after this comparison: most of its magnets, ordered alloys and semimetals, every crystal of over 24 atoms, and those with Pr, Nd or a noble gas.", "properties": {"valence offset": {"bar": "missed, with a mean error in a change of 0.92 eV, against a bar of 0.35 and 1.76 for predicting no change", "least_change_taken_as_resolved": "0.95 eV"}, "conduction offset": {"bar": "missed, with a mean error in a change of 0.70 eV, against a bar of 0.35 and 1.42 for predicting no change", "least_change_taken_as_resolved": "0.95 eV"}}}, "known_limit": "Our DFT code often warns that a k-mesh, which is shifted off Γ, lacks the crystal's symmetry. For 107 bulk crystals with that warning, the HSE06 gaps were within 0.1 eV of VASP's. Its effect on the slabs is untested.", "warnings": ["Nothing tests how far the two crystals would react in time, or whether this interface could be grown. Other faces, endings or oxygen contents can give very different values."], "caution": "Some of these results are doubtful; see the notes after them.", "substrate": {"formula": "Sb2S3", "space_group": "Pnma", "lattice_lengths_A": [11.443, 3.839, 11.22], "face": "(100)", "cells_in_the_ending": 1, "outer_planes_before_relaxing": "S, SbS at 0.8 Å, SbS at 1.9 Å, SbS at 2.8 Å", "on_the_relaxed_bare_face": "each element's outermost atom lies at a depth of 0.0 Å for S and 0.7 Å for Sb", "hse06_gap_eV": 1.78, "r2scan_rvv10_gap_without_spin_orbit_coupling_eV": 1.47, "spin_orbit_coupling_included": true, "bare_ionisation_energy_eV": 5.78, "bare_electron_affinity_eV": 4.0}, "film": {"formula": "BaAu2P4", "space_group": "Fddd", "lattice_lengths_A": [6.518, 8.895, 21.862], "face": "(111)", "cells_in_the_ending": 1, "outer_planes_before_relaxing": "Au, BaP at 0.8 Å, Au at 1.7 Å, P at 2.2 Å", "on_the_relaxed_bare_face": "each element's outermost atom lies at a depth of 0.0 Å for P, 0.4 Å for Au and 0.5 Å for Ba", "note": "The lattice lengths are the unstrained crystal's, and the bare levels the strained film's.", "hse06_gap_eV": 0.75, "r2scan_rvv10_gap_without_spin_orbit_coupling_eV": 0.48, "spin_orbit_coupling_included": true, "bare_ionisation_energy_eV": null, "bare_electron_affinity_eV": null}, "fit": "2 cells of BaAu₂P₄(111) on 3 of Sb₂S₃(100), with [1-10] along [010], in 129.2 Å² and 260 atoms; the film is strained by +4.5% and −0.2% in the plane and −0.8% along its normal", "values": {"valence_offset_eV": 1.04, "conduction_offset_eV": 0.01, "work_of_separation_J_per_m2": 0.57, "shortest_distance_across_A": 2.35, "interface_dipole_eV": -0.73, "alignment": "between types I and II, as the two conduction edges are nearly level"}, "standard_errors": {"valence_offset_eV": 0.09, "conduction_offset_eV": 0.09, "work_of_separation_J_per_m2": 0.1, "interface_dipole_eV": 0.19}, "definitions": {"valence_offset_eV": "The film's valence edge less the substrate's.", "conduction_offset_eV": "The film's conduction edge less the substrate's.", "work_of_separation_J_per_m2": "The energy to part the interface into two relaxed slabs, with the film still strained.", "shortest_distance_across_A": "The shortest distance between an atom of the substrate and one of the film.", "interface_dipole_eV": "How far joining raises the film's levels against the substrate's, from where a common vacuum level puts them.", "standard_errors": "Rough allowances for tied endings or joined cells, a field in a slab, charge in r²SCAN's bands or a semimetal's gap on the k-mesh. They aren't statistical, and leave out the method's own error."}, "search": ["the learned potential PET-MAD, with D3's dispersion, relaxed 48 placings of 3 pairs of endings, and has a work of separation of 0.96 J/m² for this one, against its own bare slabs", "Sb₂S₃ ends, before relaxing and in one cell of its face, in S, SbS at 0.8 Å, SbS at 1.9 Å, SbS at 2.8 Å", "BaAu₂P₄ ends, before relaxing and in one cell of its face, in Au, BaP at 0.8 Å, Au at 1.7 Å, P at 2.2 Å"], "other_endings": ["with BaAu₂P₄ ending in Au, BaP at 0.4 Å, Au at 1.3 Å, P at 1.8 Å, the search's own cells rank 0.14 J/m² behind in the same DFT, and that pair was taken no further", "with BaAu₂P₄ ending in Ba, Au at 0.8 Å, P at 1.3 Å, Au at 2.1 Å, the search's own cells rank 0.21 J/m² behind in the same DFT, and that pair was taken no further", "another pair of endings ties with the first, in this ranking or in the potential's alone, so its values could have come first"], "bonding": "shortest distance across 2.35 Å (Au–S, the film's atom first); contacts within 1.17 times their covalent radii and 0.7 Å of both atoms' shortest: Au–S 1.5 per nm² at 2.35–2.37 Å, Ba–S 3.1 per nm² at 3.04–3.27 Å", "structure": {"cell_A": [[-11.517, 0.0, 0.0], [-3.839, -11.22, 0.0], [0.0, 0.0, 61.44]], "symbols": "S Sb S S Sb Sb S S Sb S S Sb S S Sb Sb S S Sb S S Sb S S Sb Sb S S Sb S S Sb S S Sb Sb S S Sb S S Sb S S Sb Sb S S Sb S S Sb S S Sb Sb S S Sb S S Sb S S Sb Sb S S Sb S S Sb S S Sb Sb S S Sb S S Sb S S Sb Sb S S Sb S S Sb S S Sb Sb S S Sb S S Sb S S Sb Sb S S Sb S S Sb S S Sb Sb S S Sb S Au P Ba Au P P P P P P Au Ba P Au Au P Ba Au P P P P P P Au Ba P Au Au P Ba Au P P P P P P Au Ba P Au Au P Ba Au P P P P P P Au Ba P Au Au P Ba Au P P P P P P Au Ba P Au Au P Ba Au P P P P P P Au Ba P Au Au P Ba Au P P P P P P Au Ba P Au Au P Ba Au P P P P P P Au Ba P Au Au P Ba Au P P P P P P Au Ba P Au Au P Ba Au P P P P P P Au Ba P Au", "substrate_atoms": 120, "positions_from_the_learned_potential_A": [[-10.57, -9.14, 6.65], [-8.65, -10.79, 7.34], [-8.65, -6.27, 7.39], [-10.56, -1.45, 8.47], [-10.56, -7.39, 8.58], [-8.64, -3.62, 9.33], [-8.64, -9.91, 9.61], [-10.56, -4.97, 10.37], [-10.57, -0.42, 10.71], [-8.64, -2.2, 11.38], [-10.56, -7.75, 12.38], [-8.64, -6.0, 13.04], [-8.64, -10.54, 13.31], [-10.56, -4.24, 14.16], [-10.56, -9.27, 14.4], [-8.64, -1.95, 15.06], [-8.64, -6.98, 15.3], [-10.56, -0.68, 16.15], [-10.56, -5.22, 16.42], [-8.64, -3.47, 17.08], [-10.56, -9.08, 18.11], [-8.64, -10.83, 18.76], [-8.64, -6.29, 19.03], [-10.56, -1.37, 19.88], [-10.56, -7.56, 20.12], [-8.64, -3.66, 20.78], [-8.64, -9.85, 21.02], [-10.56, -4.93, 21.87], [-10.56, -0.39, 22.14], [-8.64, -2.14, 22.8], [-10.56, -7.79, 23.76], [-8.71, -6.11, 24.31], [-8.62, -10.56, 24.86], [-10.52, -4.16, 25.45], [-10.62, -9.13, 25.86], [-8.71, -2.48, 26.12], [-8.65, -6.98, 26.67], [-10.8, -0.62, 27.81], [-10.6, -5.32, 27.75], [-8.74, -3.44, 28.43], [-6.73, -9.14, 6.65], [-4.81, -10.79, 7.34], [-4.81, -6.27, 7.39], [-6.72, -1.45, 8.47], [-6.73, -7.39, 8.58], [-4.8, -3.62, 9.33], [-4.8, -9.91, 9.61], [-6.72, -4.97, 10.37], [-6.73, -0.42, 10.71], [-4.8, -2.2, 11.38], [-6.72, -7.75, 12.38], [-4.8, -6.0, 13.04], [-4.8, -10.54, 13.31], [-6.72, -4.24, 14.16], [-6.72, -9.27, 14.4], [-4.8, -1.95, 15.06], [-4.8, -6.98, 15.3], [-6.72, -0.68, 16.15], [-6.72, -5.22, 16.42], [-4.8, -3.47, 17.08], [-6.72, -9.08, 18.11], [-4.8, -10.83, 18.76], [-4.8, -6.29, 19.03], [-6.72, -1.37, 19.88], [-6.72, -7.56, 20.12], [-4.8, -3.66, 20.78], [-4.8, -9.85, 21.02], [-6.72, -4.93, 21.87], [-6.72, -0.39, 22.14], [-4.8, -2.14, 22.8], [-6.75, -7.84, 23.81], [-4.85, -5.98, 24.39], [-4.81, -10.51, 24.85], [-6.81, -4.06, 25.63], [-6.77, -9.19, 25.91], [-4.75, -1.68, 26.44], [-4.95, -6.88, 26.75], [-6.65, -0.58, 27.56], [-6.76, -5.2, 27.95], [-4.82, -3.51, 28.5], [-14.4, -9.14, 6.65], [-12.48, -10.79, 7.34], [-12.48, -6.27, 7.39], [-2.88, -1.45, 8.47], [-2.89, -7.39, 8.58], [-12.48, -3.62, 9.33], [-12.48, -9.91, 9.61], [-2.88, -4.97, 10.37], [-2.89, -0.42, 10.71], [-0.97, -2.2, 11.38], [-2.88, -7.75, 12.38], [-12.48, -6.0, 13.04], [-12.48, -10.54, 13.31], [-2.88, -4.24, 14.16], [-14.4, -9.27, 14.4], [-0.96, -1.95, 15.06], [-12.48, -6.98, 15.3], [-2.88, -0.68, 16.15], [-2.88, -5.22, 16.42], [-12.48, -3.47, 17.08], [-14.4, -9.08, 18.11], [-12.48, -10.83, 18.76], [-12.48, -6.29, 19.03], [-2.88, -1.37, 19.88], [-2.88, -7.56, 20.12], [-12.48, -3.66, 20.78], [-12.48, -9.85, 21.02], [-2.88, -4.93, 21.87], [-2.88, -0.39, 22.14], [-0.96, -2.14, 22.8], [-3.0, -7.7, 23.87], [-12.69, -5.94, 24.39], [-12.57, -10.42, 24.86], [-2.94, -4.33, 25.52], [-14.43, -9.25, 25.97], [-1.04, -1.68, 26.42], [-12.46, -7.01, 26.67], [-2.89, -0.6, 27.74], [-2.99, -5.3, 27.86], [-12.53, -3.62, 28.31], [-9.49, -4.92, 54.79], [-4.6, -8.68, 53.96], [-4.21, -1.72, 53.54], [-8.31, -9.42, 53.28], [-9.49, -5.54, 52.58], [-6.04, -9.51, 52.69], [-12.33, -3.52, 52.22], [-11.61, -5.59, 52.07], [-1.59, -0.24, 51.9], [-2.88, -3.73, 51.57], [-10.92, -0.13, 50.93], [-8.52, -7.97, 50.23], [-2.93, -0.61, 50.2], [-11.46, -6.16, 49.8], [-2.99, -4.51, 49.36], [-6.27, -10.1, 48.93], [-11.76, -2.71, 48.94], [-4.04, -10.5, 48.12], [-11.57, -6.87, 47.55], [-7.56, -10.51, 47.21], [-2.93, -4.92, 47.06], [-7.95, -7.02, 47.02], [-3.31, -1.43, 46.87], [-10.83, -5.06, 46.52], [-1.08, -1.44, 45.95], [-4.89, -9.23, 45.14], [-10.36, -1.84, 45.15], [-7.76, -7.43, 44.72], [-10.63, -5.74, 44.29], [-4.18, -0.1, 43.86], [-1.98, -3.94, 43.87], [-1.95, -0.51, 43.05], [-7.56, -8.1, 42.48], [-11.23, -0.52, 42.14], [-10.43, -6.15, 41.99], [-3.94, -8.25, 41.95], [-10.81, -2.66, 41.8], [-12.57, -6.28, 41.45], [-2.82, -2.66, 40.88], [-6.64, -10.46, 40.07], [-12.1, -3.07, 40.08], [-3.75, -8.65, 39.65], [-12.37, -6.97, 39.22], [-11.68, -1.33, 38.79], [-3.73, -5.16, 38.8], [-3.69, -1.73, 37.98], [-3.54, -9.33, 37.41], [-1.46, -1.74, 37.07], [-6.42, -7.38, 36.92], [-5.68, -9.47, 36.88], [-12.55, -3.88, 36.73], [-8.56, -7.51, 36.38], [-10.33, -3.89, 35.81], [-4.54, -0.46, 35.0], [-2.33, -4.29, 35.01], [-5.39, -9.62, 34.56], [-8.39, -8.2, 34.11], [-2.1, -2.64, 33.58], [-11.22, -6.39, 34.0], [-11.4, -3.14, 32.88], [-5.16, -10.11, 32.31], [-3.5, -3.33, 32.0], [-7.92, -8.61, 31.81], [-7.17, -10.64, 31.68], [-3.07, -5.51, 31.97], [-4.05, -8.66, 30.92], [-12.45, -5.86, 31.09], [-1.21, -1.45, 30.4], [-10.26, -6.49, 30.53], [-3.75, -9.91, 29.03], [-3.74, -4.92, 54.79], [-10.36, -8.68, 53.96], [-9.97, -1.72, 53.54], [-14.07, -9.42, 53.28], [-3.73, -5.54, 52.58], [-11.8, -9.51, 52.69], [-6.57, -3.52, 52.22], [-5.85, -5.59, 52.07], [-7.34, -0.24, 51.9], [-8.64, -3.73, 51.57], [-5.16, -0.13, 50.93], [-2.76, -7.97, 50.23], [-8.69, -0.61, 50.2], [-5.7, -6.16, 49.8], [-8.75, -4.51, 49.36], [-12.03, -10.1, 48.93], [-6.0, -2.71, 48.94], [-9.8, -10.5, 48.12], [-5.81, -6.87, 47.55], [-13.32, -10.51, 47.21], [-8.69, -4.92, 47.06], [-13.71, -7.02, 47.02], [-9.06, -1.43, 46.87], [-5.07, -5.06, 46.52], [-6.84, -1.44, 45.95], [-10.65, -9.23, 45.14], [-4.6, -1.84, 45.15], [-13.52, -7.43, 44.72], [-4.87, -5.74, 44.29], [-9.94, -0.1, 43.86], [-7.74, -3.94, 43.87], [-7.7, -0.51, 43.05], [-13.31, -8.1, 42.48], [-5.47, -0.52, 42.14], [-4.67, -6.15, 41.99], [-9.69, -8.25, 41.95], [-5.05, -2.66, 41.8], [-6.81, -6.28, 41.45], [-8.58, -2.66, 40.88], [-12.4, -10.46, 40.07], [-6.35, -3.07, 40.08], [-9.51, -8.65, 39.65], [-6.62, -6.97, 39.22], [-5.92, -1.33, 38.79], [-9.49, -5.16, 38.8], [-9.45, -1.73, 37.98], [-9.3, -9.33, 37.41], [-7.21, -1.74, 37.07], [-12.18, -7.38, 36.92], [-11.44, -9.47, 36.88], [-6.8, -3.88, 36.73], [-2.8, -7.51, 36.38], [-4.57, -3.89, 35.81], [-10.3, -0.46, 35.0], [-8.09, -4.29, 35.01], [-11.15, -9.7, 34.55], [-14.11, -8.22, 34.14], [-7.88, -2.64, 33.59], [-5.55, -6.35, 33.93], [-5.62, -3.08, 32.97], [-10.92, -10.24, 32.3], [-9.25, -3.36, 31.99], [-13.6, -8.66, 31.87], [-12.93, -10.73, 31.67], [-8.76, -5.53, 31.88], [-9.91, -8.71, 30.9], [-6.68, -5.99, 30.87], [-6.91, -1.73, 30.4], [-4.41, -6.49, 30.47], [-10.05, -9.92, 28.96]], "relaxed_positions_A": [[-10.57, -9.14, 6.65], [-8.65, -10.79, 7.34], [-8.65, -6.27, 7.39], [-10.56, -1.45, 8.47], [-10.56, -7.39, 8.58], [-8.64, -3.62, 9.33], [-8.64, -9.91, 9.61], [-10.56, -4.97, 10.37], [-10.57, -0.42, 10.71], [-8.64, -2.2, 11.38], [-10.56, -7.75, 12.38], [-8.64, -6.0, 13.04], [-8.64, -10.54, 13.31], [-10.56, -4.24, 14.16], [-10.56, -9.27, 14.4], [-8.64, -1.95, 15.06], [-8.64, -6.98, 15.3], [-10.56, -0.68, 16.15], [-10.56, -5.22, 16.42], [-8.64, -3.47, 17.08], [-10.56, -9.08, 18.11], [-8.64, -10.83, 18.76], [-8.64, -6.29, 19.03], [-10.56, -1.37, 19.88], [-10.56, -7.56, 20.12], [-8.64, -3.66, 20.78], [-8.64, -9.85, 21.02], [-10.56, -4.93, 21.87], [-10.56, -0.39, 22.14], [-8.64, -2.14, 22.8], [-10.66, -7.83, 23.74], [-8.66, -6.1, 24.44], [-8.67, -10.58, 24.77], [-10.52, -4.48, 25.45], [-10.54, -9.26, 25.8], [-9.18, -1.52, 25.81], [-8.63, -7.26, 26.64], [-10.66, -0.64, 27.91], [-10.48, -5.35, 27.85], [-8.7, -3.63, 28.43], [-6.73, -9.14, 6.65], [-4.81, -10.79, 7.34], [-4.81, -6.27, 7.39], [-6.72, -1.45, 8.47], [-6.73, -7.39, 8.58], [-4.8, -3.62, 9.33], [-4.8, -9.91, 9.61], [-6.72, -4.97, 10.37], [-6.73, -0.42, 10.71], [-4.8, -2.2, 11.38], [-6.72, -7.75, 12.38], [-4.8, -6.0, 13.04], [-4.8, -10.54, 13.31], [-6.72, -4.24, 14.16], [-6.72, -9.27, 14.4], [-4.8, -1.95, 15.06], [-4.8, -6.98, 15.3], [-6.72, -0.68, 16.15], [-6.72, -5.22, 16.42], [-4.8, -3.47, 17.08], [-6.72, -9.08, 18.11], [-4.8, -10.83, 18.76], [-4.8, -6.29, 19.03], [-6.72, -1.37, 19.88], [-6.72, -7.56, 20.12], [-4.8, -3.66, 20.78], [-4.8, -9.85, 21.02], [-6.72, -4.93, 21.87], [-6.72, -0.39, 22.14], [-4.8, -2.14, 22.8], [-6.67, -7.91, 23.78], [-4.88, -5.98, 24.44], [-4.77, -10.58, 24.76], [-6.77, -4.42, 25.56], [-6.79, -9.24, 25.89], [-4.78, -1.69, 26.66], [-4.8, -7.15, 26.65], [-6.69, -0.39, 27.65], [-6.77, -5.14, 27.94], [-4.95, -3.47, 28.6], [-14.4, -9.14, 6.65], [-12.48, -10.79, 7.34], [-12.48, -6.27, 7.39], [-2.88, -1.45, 8.47], [-2.89, -7.39, 8.58], [-12.48, -3.62, 9.33], [-12.48, -9.91, 9.61], [-2.88, -4.97, 10.37], [-2.89, -0.42, 10.71], [-0.97, -2.2, 11.38], [-2.88, -7.75, 12.38], [-12.48, -6.0, 13.04], [-12.48, -10.54, 13.31], [-2.88, -4.24, 14.16], [-14.4, -9.27, 14.4], [-0.96, -1.95, 15.06], [-12.48, -6.98, 15.3], [-2.88, -0.68, 16.15], [-2.88, -5.22, 16.42], [-12.48, -3.47, 17.08], [-14.4, -9.08, 18.11], [-12.48, -10.83, 18.76], [-12.48, -6.29, 19.03], [-2.88, -1.37, 19.88], [-2.88, -7.56, 20.12], [-12.48, -3.66, 20.78], [-12.48, -9.85, 21.02], [-2.88, -4.93, 21.87], [-2.88, -0.39, 22.14], [-0.96, -2.14, 22.8], [-2.91, -7.8, 23.75], [-12.48, -5.98, 24.41], [-12.58, -10.55, 24.7], [-2.94, -4.3, 25.52], [-14.49, -8.97, 25.89], [-0.62, -1.52, 26.03], [-12.59, -7.07, 26.69], [-2.96, -0.57, 27.75], [-2.82, -5.3, 27.77], [-12.38, -3.79, 28.42], [-9.44, -4.94, 54.88], [-4.54, -8.7, 54.06], [-4.15, -1.74, 53.64], [-8.25, -9.44, 53.38], [-9.43, -5.55, 52.68], [-5.98, -9.53, 52.79], [-12.27, -3.54, 52.32], [-11.55, -5.6, 52.17], [-1.53, -0.25, 51.99], [-2.82, -3.75, 51.67], [-10.86, -0.15, 51.03], [-8.46, -7.99, 50.33], [-2.87, -0.63, 50.29], [-11.41, -6.18, 49.89], [-2.93, -4.52, 49.46], [-6.22, -10.11, 49.03], [-11.7, -2.73, 49.04], [-3.98, -10.52, 48.22], [-11.51, -6.89, 47.65], [-7.51, -10.52, 47.31], [-2.87, -4.94, 47.16], [-7.89, -7.03, 47.12], [-3.25, -1.44, 46.96], [-10.77, -5.07, 46.62], [-1.02, -1.45, 46.05], [-4.84, -9.24, 45.24], [-10.3, -1.86, 45.25], [-7.71, -7.44, 44.82], [-10.57, -5.76, 44.39], [-4.12, -0.12, 43.96], [-1.93, -3.95, 43.97], [-1.89, -0.52, 43.15], [-7.5, -8.11, 42.58], [-11.17, -0.53, 42.24], [-10.38, -6.16, 42.09], [-3.88, -8.26, 42.05], [-10.75, -2.67, 41.89], [-12.51, -6.3, 41.55], [-2.77, -2.68, 40.98], [-6.58, -10.47, 40.16], [-12.05, -3.08, 40.18], [-3.69, -8.67, 39.75], [-12.32, -6.98, 39.32], [-11.63, -1.34, 38.89], [-3.67, -5.18, 38.9], [-3.63, -1.75, 38.08], [-3.49, -9.34, 37.51], [-1.4, -1.76, 37.17], [-6.36, -7.39, 37.02], [-5.62, -9.49, 36.98], [-12.5, -3.9, 36.82], [-8.5, -7.52, 36.48], [-10.27, -3.9, 35.91], [-4.49, -0.48, 35.09], [-2.28, -4.31, 35.11], [-5.34, -9.65, 34.63], [-8.33, -8.21, 34.22], [-2.14, -2.6, 33.71], [-11.16, -6.4, 34.09], [-11.45, -3.07, 32.95], [-5.12, -10.14, 32.36], [-3.5, -3.31, 32.09], [-7.85, -8.57, 31.93], [-7.17, -10.64, 31.82], [-3.03, -5.5, 32.08], [-4.05, -8.64, 31.0], [-12.37, -5.76, 31.25], [-1.4, -1.46, 30.32], [-10.16, -6.4, 30.68], [-3.6, -9.92, 29.13], [-3.68, -4.94, 54.88], [-10.3, -8.7, 54.06], [-9.91, -1.74, 53.64], [-14.01, -9.44, 53.38], [-3.68, -5.55, 52.68], [-11.74, -9.53, 52.79], [-6.51, -3.54, 52.32], [-5.79, -5.6, 52.17], [-7.29, -0.25, 51.99], [-8.58, -3.75, 51.67], [-5.11, -0.15, 51.03], [-2.7, -7.99, 50.33], [-8.63, -0.63, 50.29], [-5.65, -6.18, 49.89], [-8.69, -4.52, 49.46], [-11.97, -10.11, 49.03], [-5.94, -2.73, 49.04], [-9.74, -10.52, 48.22], [-5.75, -6.89, 47.65], [-13.27, -10.52, 47.31], [-8.63, -4.94, 47.16], [-13.65, -7.03, 47.12], [-9.01, -1.44, 46.96], [-5.01, -5.07, 46.62], [-6.78, -1.45, 46.05], [-10.59, -9.24, 45.24], [-4.54, -1.86, 45.25], [-13.46, -7.44, 44.82], [-4.81, -5.76, 44.39], [-9.88, -0.12, 43.96], [-7.68, -3.95, 43.97], [-7.65, -0.52, 43.15], [-13.26, -8.11, 42.58], [-5.41, -0.53, 42.24], [-4.62, -6.16, 42.09], [-9.64, -8.26, 42.05], [-4.99, -2.67, 41.89], [-6.76, -6.3, 41.55], [-8.52, -2.68, 40.98], [-12.34, -10.47, 40.16], [-6.29, -3.08, 40.18], [-9.45, -8.67, 39.75], [-6.56, -6.98, 39.32], [-5.87, -1.34, 38.89], [-9.43, -5.18, 38.9], [-9.39, -1.75, 38.08], [-9.24, -9.34, 37.51], [-7.16, -1.76, 37.17], [-12.12, -7.39, 37.02], [-11.38, -9.49, 36.98], [-6.74, -3.9, 36.82], [-2.74, -7.52, 36.48], [-4.51, -3.9, 35.91], [-10.24, -0.48, 35.09], [-8.03, -4.31, 35.11], [-11.12, -9.7, 34.64], [-14.08, -8.23, 34.22], [-7.89, -2.58, 33.75], [-5.44, -6.38, 34.05], [-5.66, -3.05, 33.0], [-10.87, -10.19, 32.37], [-9.26, -3.31, 32.13], [-13.58, -8.61, 31.94], [-12.89, -10.68, 31.76], [-8.72, -5.46, 32.08], [-9.86, -8.62, 31.05], [-6.6, -5.83, 31.12], [-7.08, -1.75, 30.39], [-4.37, -6.43, 30.53], [-9.97, -9.89, 29.15]], "largest_force_eV_per_A": 0.024}, "notes_on_the_results": {"warnings": ["Alone, the slab of BaAu₂P₄ carries a field.", "Alone, the slab of BaAu₂P₄ has states deep in its gap, as a face that isn't fully reconstructed does. Its bare levels, the dipole and the work may therefore be far from a real surface's, and so may the line-up where the crystals hardly bond.", "Alone, the slab of BaAu₂P₄ has rearranged, moving an atom of Au by 2.6 Å. Its bare levels are that slab's, and the work is measured against it.", "The joined cell is the search's own, and wasn't started again from the lower bare film, so it may not be the lowest. A lower one would have a higher work, and could have another line-up and dipole.", "The comparison with measurements had each search's own bare slabs and joined cell, so it doesn't test a work that is found this way."], "why_null": "Values of bare_ionisation_energy_eV and bare_electron_affinity_eV that aren't known to be sound are left out."}, "run_times": ["structure search with the learned potential PET-MAD and D3 (260 atoms): 915 s on 16 vCPUs (AMD EPYC).", "r²SCAN+rVV10 potentials and edges of a bulk crystal in our DFT code, 2 runs (14 to 20 atoms): 6 to 11 s each on 16 vCPUs (AMD EPYC).", "HSE06 band edges of a bulk crystal in our DFT code, 2 runs (14 to 20 atoms): 13 to 18 s each on 16 vCPUs (AMD EPYC).", "r²SCAN+rVV10 relaxation of a slab in our DFT code, 7 runs (120 to 260 atoms): 136 to 2,678 s each on 16 vCPUs (AMD EPYC, Intel Xeon).", "r²SCAN+rVV10 single point of a slab in our DFT code, 7 runs (120 to 260 atoms): 84 to 446 s each on 16 vCPUs (AMD EPYC).", "r²SCAN+rVV10 relaxation of the film that starts from the table's slab in our DFT code (140 atoms): 315 s on 16 vCPUs (Intel Xeon).", "r²SCAN+rVV10 single point of the film that starts from the table's slab in our DFT code (140 atoms): 318 s on 16 vCPUs (Intel Xeon).", "HSE06 band edges of Sb₂S₃, at listed points and over the zone, in our DFT code (20 atoms): 21 s on 16 vCPUs (AMD EPYC).", "HSE06 band edges of BaAu₂P₄, at listed points and over the zone, in our DFT code (14 atoms): 24 s on 16 vCPUs (Intel Xeon)."]}